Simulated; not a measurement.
{"property": "how strain changes a point defect's energies", "host": "germanium", "formula": "Ge", "defect": "Pd on a site of Ge", "symbol": "Pd_Ge", "method": "Plane-wave PAW DFT, in a supercell of 256 sites with one k-point away from Γ, Gaussian smearing of 0.01 eV and no symmetry, at 0 K and without vibrations, dispersion or spin–orbit coupling. Each charge starts from its own lowest site, structure and spin, which a search of many sites, rebonded shapes and random moves had found in r²SCAN and HSE06, without strain. Other low shapes or spins were tried again here, and any that came lower was taken. HSE06 relaxed the atoms to 0.005 eV/Å without strain, and to 0.01 at each strain of the series. DD-r²SCAN and r²SCAN each moved the atoms again, without strain. Each method has its own lattice and elastic constants, and its cutoff's middle is 390 eV in HSE06, 450 eV in DD-r²SCAN and 450 eV in r²SCAN. DD-r²SCAN is a dielectric-dependent global hybrid on r²SCAN, whose 5.8% of exact exchange is the inverse of r²SCAN's optical permittivity. Each relaxed cell was searched for lower electronic states, with an open shell's net spin held. A strained one starts from the unstrained structure and magnetic order, so another form may come lower under strain. Dipoles come from the stress less the perfect supercell's, averaged over the defect's own symmetry. Charged formation energies have Kumagai and Oba's correction, with r²SCAN's static permittivity and its slope in the strain. Their dipoles take the band edge's own slope, in place of the program's estimated offset.", "known_error": "Against measurements, and as a share of their mean size, HSE06 missed the volumes of 12 dopants in Si, Ge, GaAs and diamond by 20% on average, the pressure shifts of 16 levels in Si, Ge, GaAs and InP by 19%, and the traceless dipoles of 6 defects in Si and diamond by 26%, with every clear sign right. Most of those levels' shifts are largely the band's own. No other host was checked, and so no oxide or nitride.", "definitions": "Strain and stress are positive in tension. The conventional cell's a lies along x and its b in the plane of x and y, and tensors are listed as xx, yy, zz, yz, xz and xy. The elastic dipole is minus the formation energy's slope in the strain, with the atoms' chemical potentials fixed. The relaxation volume is that energy's slope in the pressure, where 1 Å³ is 6.24 meV/GPa. It's the crystal's change of volume at a fixed number of sites. An atom's listed neighbours are only its nearest, and may leave out bonds that are over about a tenth longer. A charged defect's values depend on where its electrons go, and have the Fermi level tied to the valence band's top unless they name the conduction band. Where a strain splits either edge, dipoles and slopes take its mean, while the series takes the highest valence state and the lowest conduction one. Germanium's gap and conduction edge are taken at L, as in the real crystal, though a method can put Γ lower. Under biaxial strain the crystal is a film on the named plane with a free face, and under uniaxial stress a bar along the named direction with free sides, both by linear elasticity. Slopes are for the printed orientation under each equivalent plane or direction. The series takes at each sign the one that lowers the energy most, as if the defect could turn. Each charge is oriented and turned by itself, so the difference of two charges' printed slopes needn't be a level's.", "notes": ["In this host relaxation volumes, and the slopes that follow from them, depend on the supercell's size. In r²SCAN a larger supercell changed 9 of 13 tested states' relaxation volumes in this host by 12 to 36%.", "At the charge 0: Another spin lay close in the search, so the spin is uncertain.", "At the charge -1: Another spin lay close in the search, so the spin is uncertain.", "By the search it can also take the charge -2, at which it wasn't strained.", "In r²SCAN the dipole of the charge +1 has other axes than in HSE06, so that state has turned or taken another distortion.", "At a biaxial strain of -1% in HSE06, the charge +1 may have changed its form, as its energy is 23 meV lower than the stresses account for."], "host_crystal": {"space_group": "Fd-3m", "a_b_c_Å": {"HSE06": [5.686, 5.686, 5.686], "DD-r²SCAN": [5.667, 5.667, 5.667], "r²SCAN": [5.676, 5.676, 5.676]}, "volume_per_atom_Å3": {"HSE06": 22.98, "DD-r²SCAN": 22.75, "r²SCAN": 22.86}, "bulk_modulus_GPa": {"HSE06": 72, "DD-r²SCAN": 74, "r²SCAN": 72}, "elastic_constants_in_HSE06_GPa": {"C11": 128, "C12": 44, "C44": 68}, "band_gap_eV": {"HSE06": 0.74, "DD-r²SCAN": 0.67, "r²SCAN": 0.43}, "gap_under_pressure_meV_per_GPa": {"HSE06": 50.6, "DD-r²SCAN": 48.3, "r²SCAN": 46.5}, "dipole_to_add_per_unit_charge_for_the_conduction_band_in_HSE06_eV": [3.7, 3.7, 3.7, 0.0, 0.0, 0.0]}, "states": [{"charge": 1, "net_spin_μB": 1, "structure_in_HSE06": {"point_group_within_0.04_Å": "2", "in_words": "One Pd has 4 Ge at 2.43 to 2.44 Å, and lies on a site of Ge, which in the perfect crystal has 4 neighbours at a mean 2.46 Å. The largest moments, in μB, are 0.17 on Pd, 0.14 on Ge and 0.14 on Ge.", "nearest_atoms_Å": ["Pd 0.00 0.00 0.00", "Ge 1.48 -1.25 -1.47", "Ge -1.48 -1.25 1.47", "Ge -1.39 1.48 -1.37", "Ge 1.39 1.48 1.37"]}, "Bader_charges_and_volumes_in_HSE06": "Pd -0.55 e and 25.2 Å³", "elastic_dipole_eV": {"HSE06": [1.3, -2.4, 0.4, 0.0, -4.3, 0.0], "DD-r²SCAN": [1.3, -2.2, 0.5, 0.0, -4.2, 0.0], "r²SCAN": [3.9, -2.0, -2.0, 0.0, 0.0, 0.0]}, "relaxation_volume_Å3": {"HSE06": -0.5, "DD-r²SCAN": -0.2, "r²SCAN": 0.0}, "relaxation_volume_with_the_Fermi_level_at_the_conduction_band_Å3": {"HSE06": 7.6, "DD-r²SCAN": 7.5, "r²SCAN": 7.4}, "slopes_of_the_formation_energy": {"meV_per_%_of_biaxial_strain": {"(0 0 1)": {"HSE06": 14, "DD-r²SCAN": 12, "r²SCAN": -33}, "(0 1 0)": {"HSE06": -33, "DD-r²SCAN": -34, "r²SCAN": -33}, "(1 0 0)": {"HSE06": 28, "DD-r²SCAN": 26, "r²SCAN": 66}}, "meV_per_%_of_strain_under_uniaxial_stress": {"[1 1 0], [1 -1 0]": {"HSE06": 7, "DD-r²SCAN": 6, "r²SCAN": -16}, "[1 0 -1]": {"HSE06": -60, "DD-r²SCAN": -60, "r²SCAN": -16}, "[0 1 1], [0 1 -1]": {"HSE06": 14, "DD-r²SCAN": 13, "r²SCAN": 32}, "[1 0 1]": {"HSE06": 28, "DD-r²SCAN": 26, "r²SCAN": -16}}}}, {"charge": 0, "net_spin_μB": 0, "structure_in_HSE06": {"point_group_within_0.04_Å": "-42m", "in_words": "One Pd has 4 Ge at 2.42 Å, and lies on a site of Ge, which in the perfect crystal has 4 neighbours at a mean 2.46 Å.", "nearest_atoms_Å": ["Pd 0.00 0.00 0.00", "Ge 1.31 -1.31 -1.55", "Ge -1.31 1.31 -1.55", "Ge -1.31 -1.31 1.55", "Ge 1.31 1.31 1.55"]}, "Bader_charges_and_volumes_in_HSE06": "Pd -0.57 e and 24.8 Å³", "elastic_dipole_eV": {"HSE06": [-5.1, -5.1, 7.6, 0.0, 0.0, 0.0], "DD-r²SCAN": [-4.7, -4.7, 7.5, 0.0, 0.0, 0.0], "r²SCAN": [-4.5, -4.5, 7.3, 0.0, 0.0, 0.0]}, "relaxation_volume_Å3": {"HSE06": -1.9, "DD-r²SCAN": -1.4, "r²SCAN": -1.3}, "slopes_of_the_formation_energy": {"meV_per_%_of_biaxial_strain": {"(0 0 1)": {"HSE06": 155, "DD-r²SCAN": 147, "r²SCAN": 140}, "(0 1 0), (1 0 0)": {"HSE06": -60, "DD-r²SCAN": -61, "r²SCAN": -59}}, "meV_per_%_of_strain_under_uniaxial_stress": {"[1 1 0], [1 -1 0]": {"HSE06": 76, "DD-r²SCAN": 72, "r²SCAN": 69}, "[1 0 -1], [0 1 1], [1 0 1], [0 1 -1]": {"HSE06": -30, "DD-r²SCAN": -30, "r²SCAN": -29}}}}, {"charge": -1, "net_spin_μB": 1, "structure_in_HSE06": {"point_group_within_0.04_Å": "mm2", "in_words": "One Pd has 4 Ge at 2.38 to 2.42 Å, and lies 0.20 Å from a site of Ge, which in the perfect crystal has 4 neighbours at a mean 2.46 Å. The largest moments, in μB, are 0.21 on Pd, 0.12 on Ge and 0.12 on Ge.", "nearest_atoms_Å": ["Pd 0.00 0.00 0.00", "Ge -1.52 -1.51 1.03", "Ge 1.51 1.51 1.03", "Ge 1.37 -1.37 -1.46", "Ge -1.37 1.37 -1.46"]}, "Bader_charges_and_volumes_in_HSE06": "Pd -0.56 e and 24.4 Å³", "elastic_dipole_eV": {"HSE06": [2.8, 2.8, -6.6, 0.0, 0.0, 4.7], "DD-r²SCAN": [3.0, 3.0, -6.3, 0.0, 0.0, 4.6], "r²SCAN": [2.9, 2.9, -6.0, 0.0, 0.0, 4.5]}, "relaxation_volume_Å3": {"HSE06": -0.7, "DD-r²SCAN": -0.3, "r²SCAN": -0.1}, "relaxation_volume_with_the_Fermi_level_at_the_conduction_band_Å3": {"HSE06": -8.8, "DD-r²SCAN": -8.0, "r²SCAN": -7.6}, "slopes_of_the_formation_energy": {"meV_per_%_of_biaxial_strain": {"(0 0 1)": {"HSE06": -102, "DD-r²SCAN": -103, "r²SCAN": -100}, "(0 1 0), (1 0 0)": {"HSE06": 57, "DD-r²SCAN": 54, "r²SCAN": 51}}, "meV_per_%_of_strain_under_uniaxial_stress": {"[1 1 0]": {"HSE06": -98, "DD-r²SCAN": -98, "r²SCAN": -95}, "[1 -1 0]": {"HSE06": -2, "DD-r²SCAN": -4, "r²SCAN": -3}, "[1 0 -1], [0 1 1], [1 0 1], [0 1 -1]": {"HSE06": 28, "DD-r²SCAN": 27, "r²SCAN": 25}}}}], "levels": [{"transition": "(+1/0)", "above_the_valence_band_eV": {"HSE06": 0.07, "DD-r²SCAN": 0.09, "r²SCAN": 0.02}, "growth_of_its_distance_from_the_valence_band_meV_per_GPa": {"HSE06": -9, "DD-r²SCAN": -8, "r²SCAN": -8}, "growth_of_its_distance_from_the_conduction_band_meV_per_GPa": {"HSE06": 59, "DD-r²SCAN": 56, "r²SCAN": 54}}, {"transition": "(0/-1)", "above_the_valence_band_eV": {"HSE06": 0.46, "DD-r²SCAN": 0.43, "r²SCAN": 0.34}, "growth_of_its_distance_from_the_valence_band_meV_per_GPa": {"HSE06": 8, "DD-r²SCAN": 7, "r²SCAN": 7}, "growth_of_its_distance_from_the_conduction_band_meV_per_GPa": {"HSE06": 43, "DD-r²SCAN": 41, "r²SCAN": 39}}], "agreement_of_the_methods": "Each of the defect's volumes and slopes has 3 methods. Of the 22 that aren't close to zero, they differ on the sign of 3 (the biaxial slope for the charge +1 on (0 0 1), the uniaxial slope for the charge +1 on [1 1 0] and the uniaxial slope for the charge +1 on [1 0 1]), and their range is a median 10% of the largest size. They agree on the order of the charges' volumes.", "series_in_HSE06": {"hydrostatic_pressure": {"volume_change_%": [-1.5, 0.0, 1.5], "pressure_GPa": [1.13, 0.0, -1.04], "band_gap_eV": [0.796, 0.74, 0.686], "charge_+1": {"change_in_formation_energy_meV": [-5, 0, 3], "the_same_at_the_conduction_band_meV": [51, 0, -51], "mean_distance_from_Pd_to_its_4_nearest_Ge_Å": [2.426, 2.436, 2.447]}, "charge_0": {"change_in_formation_energy_meV": [-14, 0, 12], "mean_distance_from_Pd_to_its_4_nearest_Ge_Å": [2.406, 2.415, 2.425]}, "charge_-1": {"change_in_formation_energy_meV": [-6, 0, 3], "mean_distance_from_Pd_to_its_4_nearest_Ge_Å": [2.391, 2.4, 2.41]}, "(+1/0)_above_the_valence_band_eV": [0.064, 0.074, 0.082], "(0/-1)_above_the_valence_band_eV": [0.47, 0.462, 0.453]}, "biaxial_strain_on_(0 0 1)_unless_another_is_named": {"strain_%": [-2.0, -1.0, 0.0, 1.0, 2.0], "stress_GPa": [-3.05, -1.47, 0.0, 1.36, 2.62], "volume_change_per_unit_strain": 1.3, "band_gap_eV": [0.715, 0.735, 0.74, 0.598, 0.45], "rise_of_the_valence_top_beyond_its_mean_slope_meV": [101, 48, 0, 91, 179], "what_spin–orbit_coupling_would_add_to_that_rise_meV": [1, 0, 0, -35, -54], "charge_+1": {"plane": ["(1 0 0)", "(1 0 0)", null, "(0 1 0)", "(0 1 0)"], "change_in_formation_energy_meV": [-94, -38, 0, 52, 87], "the_same_at_the_conduction_band_meV": [-120, -44, 0, -91, -203], "mean_distance_from_Pd_to_its_4_nearest_Ge_Å": [2.416, 2.425, 2.436, 2.445, 2.454]}, "charge_0": {"plane": ["(0 0 1)", "(0 0 1)", null, "(0 1 0)", "(0 1 0)"], "change_in_formation_energy_meV": [-361, -168, 0, -63, -130], "mean_distance_from_Pd_to_its_4_nearest_Ge_Å": [2.398, 2.406, 2.415, 2.424, 2.432]}, "charge_-1": {"plane": ["(0 1 0)", "(0 1 0)", null, "(0 0 1)", "(0 0 1)"], "change_in_formation_energy_meV": [-331, -141, 0, -193, -384], "mean_distance_from_Pd_to_its_4_nearest_Ge_Å": [2.382, 2.391, 2.4, 2.408, 2.417]}, "(+1/0)_above_the_valence_band_eV": [-0.193, -0.055, 0.074, -0.041, -0.144], "notes": ["At -2%, -1%, +1% and +2%, (+1/0) lies in the valence band, so the charge +1 isn't stable in the gap there, though the supercell holds it."], "(0/-1)_above_the_valence_band_eV": [0.493, 0.489, 0.462, 0.332, 0.209]}, "uniaxial_stress_along_[1 1 0]_unless_another_is_named": {"strain_%": [-1.0, 0.0, 1.0], "stress_GPa": [-1.42, 0.0, 1.35], "volume_change_per_unit_strain": 0.64, "band_gap_eV": [0.639, 0.74, 0.616], "rise_of_the_valence_top_beyond_its_mean_slope_meV": [68, 0, 44], "what_spin–orbit_coupling_would_add_to_that_rise_meV": [-27, 0, -12], "charge_+1": {"direction": ["[1 0 1]", null, "[1 0 -1]"], "change_in_formation_energy_meV": [35, 0, -17], "the_same_at_the_conduction_band_meV": [-66, 0, -142], "mean_distance_from_Pd_to_its_4_nearest_Ge_Å": [2.432, 2.436, 2.441]}, "charge_0": {"direction": ["[1 1 0]", null, "[1 0 -1]"], "change_in_formation_energy_meV": [-81, 0, -63], "mean_distance_from_Pd_to_its_4_nearest_Ge_Å": [2.411, 2.415, 2.419]}, "charge_-1": {"direction": ["[1 0 -1]", null, "[1 1 0]"], "change_in_formation_energy_meV": [-122, 0, -140], "mean_distance_from_Pd_to_its_4_nearest_Ge_Å": [2.395, 2.4, 2.405]}, "(+1/0)_above_the_valence_band_eV": [-0.042, 0.074, 0.028], "notes": ["At -1%, (+1/0) lies in the valence band, so the charge +1 isn't stable in the gap there, though the supercell holds it."], "(0/-1)_above_the_valence_band_eV": [0.422, 0.462, 0.385]}}, "run_times": ["HSE06 relaxation and search for lower states of the perfect supercell, in the DFT code (256 atoms): 84 s on one H200.", "HSE06 relaxation and search for lower states, in the DFT code, 4 runs (256 atoms): 113 to 228 s each on one H100.", "HSE06 relaxations and searches for lower states under strain of the perfect supercell, in the DFT code, 7 runs (256 atoms): 146 to 286 s each on one H200.", "HSE06 relaxations and searches for lower states under strain, in the DFT code, 3 runs (256 atoms): 827 to 881 s each on one H100.", "r²SCAN relaxation and search for lower states of the perfect supercell, in the DFT code (256 atoms): 252 s on 32 vCPUs (AMD EPYC).", "r²SCAN relaxation, in the DFT code (256 atoms): 929 s on 16 vCPUs (AMD EPYC 9755).", "r²SCAN relaxation, in the DFT code, 3 runs (256 atoms): 406 to 1,019 s each on 32 vCPUs (AMD EPYC 9755).", "HSE06 relaxation, in the DFT code, 4 runs (256 atoms): 41 to 64 s each on one H100.", "DD-r²SCAN relaxation and search for lower states of the perfect supercell, in the DFT code (256 atoms): 108 s on one H200.", "DD-r²SCAN relaxation and search for lower states, in the DFT code, 3 runs (256 atoms): 141 to 172 s each on one H100.", "r²SCAN relaxation and search for lower states, in the DFT code, 3 runs (256 atoms): 720 to 1,109 s each on 32 vCPUs (AMD EPYC, AMD EPYC 9755)."]}